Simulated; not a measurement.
{"formula": "La3RuBi", "space_group": "Pnma", "property": "plasma frequency and Fermi velocity", "method": {"name": "r²SCAN+rVV10", "program": "The DFT code and BoltzTraP2 26.3.1", "known_error": "In our tests on 28 metals, its plasma frequencies missed the measured ones by 13% in the median and were mostly too high, most of all in the magnets Fe and FeSn, at 1.7 and 2.6 times the measured."}, "notes": ["BoltzTraP2 interpolated the bands from 165 irreducible k-points. The sums over the Fermi surface are at 300 K, without spin–orbit coupling. The plasma frequency is Drude's, unscreened. All electrons are taken to have one mean free path λ, which isn't calculated. Correlations that make electrons heavier are left out."], "caution": "The crystal's structure or ground state is in some doubt; see the notes after the results.", "structure": {"cell": {"a": 8.581, "b": 4.623, "c": 15.554}, "sites": [["La", "4c", 0.0284, 0.25, 0.1047], ["La", "4c", 0.1472, 0.25, 0.5045], ["La", "4c", 0.2993, 0.25, 0.792], ["Ru", "4c", 0.1705, 0.25, 0.9332], ["Bi", "4c", 0.4143, 0.25, 0.1762]], "relaxed_in": "r²SCAN+rVV10", "starting_structure": "a guess, made by putting other elements into another crystal's structure, and relaxing or resizing it with learned potentials"}, "values": {"plasma_frequency_eV": 1.48, "rms_fermi_velocity_1e5_m_per_s": 2.17, "resistivity_times_mean_free_path_1e-16_ohm_m2": 52.4, "lowest_plasma_frequency_eV": 0.91, "highest_plasma_frequency_eV": 1.77, "resistivity_times_mean_free_path_along_best_axis_1e-16_ohm_m2": 38.7, "resistivity_times_mean_free_path_along_worst_axis_1e-16_ohm_m2": 126}, "ground_state": {"method": "r²SCAN+rVV10", "program": "dft", "energy_above_hull_meV_per_atom": 0, "magnetic_order": "none"}, "notes_on_the_results": {"notes": ["The plasma frequency is 1.77 eV along a, 1.61 along b and 0.91 along c, with a root mean square of 1.48. On their own k-mesh, these sums have 0.55 states per eV and atom at the Fermi level.", "The resistivity times λ is 38.7 × 10⁻¹⁶ Ω m² along a, 42.6 along b and 126 along c, with a harmonic mean of 52.4.", "The remaining notes are on the crystal's structure and ground state.", "Learned potentials relaxed some other structures of this formula and put them higher, and DFT didn't calculate them, so one may still be lower."]}, "run_times": {"this_property": ["r²SCAN+rVV10 single point with band energies, 5 runs (20 atoms, 80 k-points): from 23 s (bands at 36 k-points) to 83 s (bands at 320 k-points) on 16 vCPUs (AMD EPYC), summing to 4.3 min.", "BoltzTraP2, band interpolation and Boltzmann transport, 3 runs (20 atoms, 10 bands): from 2 s (36 irreducible k-points) to 3 s (165 irreducible k-points) on 4 vCPUs (AMD EPYC), summing to 7 s.", "Together these used 69 vCPU-minutes."]}}